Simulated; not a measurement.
{"series": "On fluorinated rutile SnO₂(110), with 9.3 F per nm², one Sn atom takes 2 of a neutral base", "what_changes": "the ligand", "about": "These values are gathered from the members' own records, and the series may have further members that aren't given here. A pair of members is compared in the methods that have both. The methods disagree on it if two put it in opposite orders, each by more than any stated margin, and it's otherwise too close to tell if one is within that margin. Signs are counted likewise. A percentage is null where the mean size is within the margin. Agreement between methods doesn't show that they're right.", "quantities": [{"quantity": "the energy to take up the last ligand, in eV", "methods_and_checks": ["A model of a step in thermal atomic layer etching. Materials and reagents are varied systematically, so this pair needn't be a known or workable etch. Each value is the energy of its equation's right side less the left, so a large positive one is a very unfavourable step. What isn't in square brackets is a gas. Each gas is the one written molecule, though some would condense or form dimers, as those of Al and Ga do strongly. Plane-wave PAW DFT, with no zero-point terms. Learned potentials proposed the structures, r²SCAN+rVV10 converged them, and any other method is a single point on those. RPBE has no dispersion term, so can put a state that dispersion binds, as it does a large adsorbed molecule, far too high. This sort of step hasn't been checked against measurements on surfaces. With two or more ligands on the atom, one search alone can miss a far lower form. "], "members": [{"member": "CH₃CN", "note": "One of its states wasn't found as a sound minimum, though it may have one."}, {"member": "CO", "note": "One of its states wasn't found as a sound minimum, though it may have one."}, {"member": "NH₃", "note": "[Sn with 1 NH₃] + NH₃ → [Sn with 2 NH₃]. With 1 NH₃, 1 of the surface's own F has gone to a new site, and that state's energy includes this, on which the methods can differ much. With 2 NH₃, 1 of the surface's own F has gone to a new site, and that state's energy includes this, on which the methods can differ much. In r²SCAN+rVV10 the last NH₃'s uptake costs energy. Only forms that hold it on this Sn atom were counted, so that state may be a forced one, whose energy includes the cost of opening the site, or a lower form was missed. By a learned potential, the surface with 2 NH₃ on its Sn atom is metastable by about 1.6 eV. Its own record lists a doubt.", "r²SCAN+rVV10": 0.46, "HSE06-D3(BJ)": 0.57, "rev-vdW-DF2": 0.46, "RPBE": 0.99, "ωB97M-V": 0.52}, {"member": "NMe₃", "note": "One of its states wasn't found as a sound minimum, though it may have one."}, {"member": "N₂H₄", "note": "[Sn with 1 N₂H₄] + N₂H₄ → [Sn with 2 N₂H₄]. With 1 N₂H₄, 1 of the surface's own F has gone to a new site, and that state's energy includes this, on which the methods can differ much. With 2 N₂H₄, 1 of the surface's own F has gone to a new site, and that state's energy includes this, on which the methods can differ much. By a learned potential, the surface with 2 N₂H₄ on its Sn atom is metastable by about 2.4 eV. Its own record lists a doubt.", "r²SCAN+rVV10": -0.01, "HSE06-D3(BJ)": 0.19, "rev-vdW-DF2": 0.1}, {"member": "PEt₃", "note": "One of its states wasn't found as a sound minimum, though it may have one."}, {"member": "PMe₃", "note": "One of its states wasn't found as a sound minimum, though it may have one."}, {"member": "THF", "note": "One of its states wasn't found as a sound minimum, though it may have one."}, {"member": "py", "note": "One of its states wasn't found as a sound minimum, though it may have one."}]}, {"quantity": "the energy for the atom to leave with its ligands, in eV", "methods_and_checks": ["A model of a step in thermal atomic layer etching. Materials and reagents are varied systematically, so this pair needn't be a known or workable etch. Each value is the energy of its equation's right side less the left, so a large positive one is a very unfavourable step. What isn't in square brackets is a gas. Each gas is the one written molecule, though some would condense or form dimers, as those of Al and Ga do strongly. Plane-wave PAW DFT, with no zero-point terms. Learned potentials proposed the structures, r²SCAN+rVV10 converged them, and any other method is a single point on those. RPBE has no dispersion term, so can put a state that dispersion binds, as it does a large adsorbed molecule, far too high. This sort of step hasn't been checked against measurements on surfaces. With two or more ligands on the atom, one search alone can miss a far lower form. "], "members": [{"member": "CH₃CN", "note": "One of its states wasn't found as a sound minimum, though it may have one."}, {"member": "CO", "note": "One of its states wasn't found as a sound minimum, though it may have one."}, {"member": "NH₃", "note": "[Sn with 2 NH₃] → [vacancy] + SnF₄(NH₃)₂. With 2 NH₃, 1 of the surface's own F has gone to a new site, and that state's energy includes this, on which the methods can differ much. In r²SCAN+rVV10 the last NH₃'s uptake costs energy. Only forms that hold it on this Sn atom were counted, so that state may be a forced one, whose energy includes the cost of opening the site, or a lower form was missed. By a learned potential, the surface with 2 NH₃ on its Sn atom is metastable by about 1.6 eV. Its own record lists a doubt.", "r²SCAN+rVV10": 3.99, "HSE06-D3(BJ)": 3.81, "rev-vdW-DF2": 2.91, "RPBE": 0.25, "ωB97M-V": 4.08}, {"member": "NMe₃", "note": "One of its states wasn't found as a sound minimum, though it may have one."}, {"member": "N₂H₄", "note": "[Sn with 2 N₂H₄] → [vacancy] + SnF₄(N₂H₄)₂. With 2 N₂H₄, 1 of the surface's own F has gone to a new site, and that state's energy includes this, on which the methods can differ much. By a learned potential, the surface with 2 N₂H₄ on its Sn atom is metastable by about 2.4 eV. Its own record lists a doubt.", "r²SCAN+rVV10": 4.32, "HSE06-D3(BJ)": 4.1, "rev-vdW-DF2": 3.22, "ωB97M-V": 4.41}, {"member": "PEt₃", "note": "One of its states wasn't found as a sound minimum, though it may have one."}, {"member": "PMe₃", "note": "One of its states wasn't found as a sound minimum, though it may have one."}, {"member": "THF", "note": "One of its states wasn't found as a sound minimum, though it may have one."}, {"member": "py", "note": "One of its states wasn't found as a sound minimum, though it may have one."}]}, {"quantity": "the energy of the whole removal from this site, in eV", "methods_and_checks": ["A model of a step in thermal atomic layer etching. Materials and reagents are varied systematically, so this pair needn't be a known or workable etch. Each value is the energy of its equation's right side less the left, so a large positive one is a very unfavourable step. What isn't in square brackets is a gas. Each gas is the one written molecule, though some would condense or form dimers, as those of Al and Ga do strongly. Plane-wave PAW DFT, with no zero-point terms. Learned potentials proposed the structures, r²SCAN+rVV10 converged them, and any other method is a single point on those. RPBE has no dispersion term, so can put a state that dispersion binds, as it does a large adsorbed molecule, far too high. This sort of step hasn't been checked against measurements on surfaces. With two or more ligands on the atom, one search alone can miss a far lower form. "], "members": [{"member": "CH₃CN", "note": "[surface] + 2 CH₃CN → [vacancy] + SnF₄(CH₃CN)₂. Its own record lists a doubt.", "r²SCAN+rVV10": 4.5, "HSE06-D3(BJ)": 4.48, "rev-vdW-DF2": 3.52, "RPBE": 2.02, "ωB97M-V": 4.67}, {"member": "CO", "note": "[surface] + 2 CO → [vacancy] + SnF₄(CO)₂. Its own record lists a doubt.", "r²SCAN+rVV10": 5.33, "HSE06-D3(BJ)": 5.25, "rev-vdW-DF2": 4.25, "RPBE": 2.58, "ωB97M-V": 5.52}, {"member": "NH₃", "note": "[surface] + 2 NH₃ → [vacancy] + SnF₄(NH₃)₂. Its own record lists a doubt.", "r²SCAN+rVV10": 3.38, "HSE06-D3(BJ)": 3.39, "rev-vdW-DF2": 2.46, "RPBE": 1.02, "ωB97M-V": 3.58}, {"member": "NMe₃", "note": "[surface] + 2 NMe₃ → [vacancy] + SnF₄(NMe₃)₂. Its own record lists a doubt.", "r²SCAN+rVV10": 2.89, "HSE06-D3(BJ)": 3.06, "rev-vdW-DF2": 2.05, "RPBE": 1.17, "ωB97M-V": 3.05}, {"member": "N₂H₄", "note": "[surface] + 2 N₂H₄ → [vacancy] + SnF₄(N₂H₄)₂. Its own record lists a doubt.", "r²SCAN+rVV10": 3.09, "HSE06-D3(BJ)": 3.18, "rev-vdW-DF2": 2.19, "RPBE": 0.95, "ωB97M-V": 3.33}, {"member": "PEt₃", "note": "[surface] + 2 PEt₃ → [vacancy] + SnF₄(PEt₃)₂. Its own record lists a doubt.", "r²SCAN+rVV10": 2.9, "HSE06-D3(BJ)": 2.85, "rev-vdW-DF2": 2.01, "RPBE": 0.97, "ωB97M-V": 3.21}, {"member": "PMe₃", "note": "[surface] + 2 PMe₃ → [vacancy] + SnF₄(PMe₃)₂. Its own record lists a doubt.", "r²SCAN+rVV10": 3.2, "HSE06-D3(BJ)": 3.14, "rev-vdW-DF2": 2.28, "RPBE": 1.01, "ωB97M-V": 3.52}, {"member": "THF", "note": "[surface] + 2 THF → [vacancy] + SnF₄(THF)₂. Its own record lists a doubt.", "r²SCAN+rVV10": 3.69, "HSE06-D3(BJ)": 3.88, "rev-vdW-DF2": 2.85, "RPBE": 1.9, "ωB97M-V": 3.84}, {"member": "py", "note": "[surface] + 2 pyridine → [vacancy] + SnF₄(py)₂. Its own record lists a doubt.", "r²SCAN+rVV10": 3.19, "HSE06-D3(BJ)": 3.21, "rev-vdW-DF2": 2.26, "RPBE": 1.09, "ωB97M-V": 3.36}], "agreement": {"margin": 0.03, "all methods but RPBE": {"on_each_member's_sign": {"agree": 9, "disagree": 0}, "on_each_pair's_order": {"agree": 32, "disagree": 3, "too_close_to_tell": 1}}, "all methods": {"on_each_member's_sign": {"agree": 9, "disagree": 0}, "on_each_pair's_order": {"agree": 25, "disagree": 8, "too_close_to_tell": 3}}, "HSE06-D3(BJ) against r²SCAN+rVV10": {"on_each_member's_sign": {"agree": 9, "disagree": 0}, "on_each_pair's_order": {"agree": 32, "disagree": 1, "too_close_to_tell": 3}, "mean_difference": 0.03, "mean_absolute_difference_as_percent_of_the_mean_size": 2.1, "mean_absolute_difference_in_changes_between_members_as_percent_of_their_mean_size": 13.1}, "rev-vdW-DF2 against r²SCAN+rVV10": {"on_each_member's_sign": {"agree": 9, "disagree": 0}, "on_each_pair's_order": {"agree": 34, "disagree": 0, "too_close_to_tell": 2}, "mean_difference": -0.922, "mean_absolute_difference_as_percent_of_the_mean_size": 25.8, "mean_absolute_difference_in_changes_between_members_as_percent_of_their_mean_size": 9.3}, "ωB97M-V against r²SCAN+rVV10": {"on_each_member's_sign": {"agree": 9, "disagree": 0}, "on_each_pair's_order": {"agree": 33, "disagree": 0, "too_close_to_tell": 3}, "mean_difference": 0.212, "mean_absolute_difference_as_percent_of_the_mean_size": 5.9, "mean_absolute_difference_in_changes_between_members_as_percent_of_their_mean_size": 8.2}, "RPBE against r²SCAN+rVV10": {"on_each_member's_sign": {"agree": 9, "disagree": 0}, "on_each_pair's_order": {"agree": 27, "disagree": 5, "too_close_to_tell": 4}, "mean_difference": -2.16, "mean_absolute_difference_as_percent_of_the_mean_size": 60.5, "mean_absolute_difference_in_changes_between_members_as_percent_of_their_mean_size": 44.8}}}]}